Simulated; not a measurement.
{"material": "Pm-3m TmMg(110) on Imma Zn₂SnO₄(001) [spinel (100)]", "family": "metals on semiconductors and insulators", "design": {"substrate": "Zn2SnO4", "film": "TmMg", "fit": 1}, "method": "One abrupt interface between two stoichiometric slabs in vacuum, at 0 K, with the film strained to the substrate. Indices are on the axes of each space group's standard setting. Each crystal was relaxed beforehand in r²SCAN+rVV10 in VASP. The learned potential PET-MAD ranked its faces and endings, and with D3 chose the arrangement, and but for magnetic metals and some other magnets set the film's thinning and inner displacements and each slab's far face, which DFT holds as they are. r²SCAN+rVV10 in our DFT code (PAW, 480 eV, dipole correction) relaxed up to 6 Å on each side of the interface, and the same atoms of each slab alone, for up to three pairs of endings. The values are those of the pair with the highest work of separation less the cost of its two cuts, which is the potential's less what the bare slabs gain in DFT. Band edges are those of the unstrained bulk crystals in HSE06, plus any spin–orbit shift from r²SCAN in VASP, lined up by the atoms' potentials in each slab's middle, and followed to the interface along any field there.", "check_against_measurements": {"summary": "The barriers were compared with published measurements on 249 pairs, whatever face was measured and with a pair's two barriers related by its measured gap, and were 0.45 eV off for electrons and 0.53 for holes (root mean square), with the largest misses on wide gaps. Their differences between two substrates under one metal beat predicting none, though for electrons only narrowly without the gaps of over 5 eV, but those between two metals on one substrate didn't: they were 0.44 eV off against 0.38, though 70% of those measured at 0.2 eV or more had the right sign. The works were compared with those of 62 pairs, mostly from liquid drops on ceramics or glass and then raised by 28% (the median by which the solid metals' calculated surface energies exceed their liquids' measured surface tensions), and were 0.76 J/m² too high on average, most of all on nitrides, SiC and diamond, and their differences were worse than predicting none (1.04 against 0.54 J/m²). The dipole is unchecked. Where two metals' barriers were calculated to differ by 0.65 eV or more, the measured difference was typically a third of that, so a ranking of metals is the calculation's, and may not hold in real contacts. The 25 electron barriers that were calculated at 0.6 eV or less, with 1.5 eV or more for holes, were 0.5 eV too low on average. About a fifth of the library was added after this comparison: most of its magnets, ordered alloys and semimetals, every crystal of over 24 atoms, and those with Pr, Nd or a noble gas. Eleven electron barriers with those metals, seven of them Cr's, were then 0.77 eV off, or 0.43 without Cr on BN, which was 2.2 eV too low. Three more were stopped unfinished.", "properties": {"electron barrier": {"bar": "missed, with an error in a change of substrate of 0.63 eV, against a bar of 0.40 and 1.31 for predicting no change", "least_change_taken_as_resolved": "0.65 eV"}, "hole barrier": {"bar": "missed, with an error in a change of substrate of 0.80 eV, against a bar of 0.40 and 1.71 for predicting no change", "least_change_taken_as_resolved": "0.8 eV"}}, "failed": {"a barrier's change between two metals on one substrate": "an error of 0.44 eV, against a bar of 0.40 and 0.38 for predicting no change", "work of separation": "an error in a change of 1.04 J/m², against a bar of 0.45 and 0.54 for predicting no change"}}, "known_limit": "Against measurements of liquid metals on crystals with a gap, this method's works of separation did worse than predicting no change. They are those of ideal, clean faces, and can be many times the measured ones, above all on diamond, SiC and nitrides. Where our DFT code holds a lanthanide's 4f shell in the core, it uses pslibrary's PAW files with an added f projector. That projector was set by agreement with VASP, so a repeat in VASP isn't wholly independent. Our DFT code often warns that a k-mesh, which is shifted off Γ, lacks the crystal's symmetry. For 107 bulk crystals with that warning, the HSE06 gaps were within 0.1 eV of VASP's. Its effect on the slabs is untested.", "warnings": ["The 4f electrons of Tm are held in the core, as for a trivalent atom, by pslibrary's PAW files with an added f projector that was set by agreement with VASP.", "Zn₂SnO₄ is a small ordered cell, which stands for a crystal whose mixed atoms are usually disordered. Its gap and band edges may differ from a random one's by a few tenths of an eV.", "Nothing tests how far the two crystals would react in time, or whether this interface could be grown. Other faces, endings or oxygen contents can give very different values."], "caution": "Some of these results are doubtful; see the notes after them.", "substrate": {"formula": "Zn2SnO4", "space_group": "Imma", "lattice_lengths_A": [5.984, 6.236, 8.66], "face": "(001)", "cells_in_the_ending": 1, "outer_planes_before_relaxing": "Zn, Zn₂O₄ at 0.9 Å, Zn at 1.9 Å", "on_the_relaxed_bare_face": "each element's outermost atom lies at a depth of 0.0 Å for Zn, 0.0 Å for O and 2.5 Å for Sn", "hse06_gap_eV": 2.82, "r2scan_rvv10_gap_without_spin_orbit_coupling_eV": 1.53, "spin_orbit_coupling_included": true, "bare_ionisation_energy_eV": 6.91, "bare_electron_affinity_eV": 4.09}, "film": {"formula": "TmMg", "space_group": "Pm-3m", "lattice_lengths_A": [3.736, 3.736, 3.736], "face": "(110)", "cells_in_the_ending": 1, "outer_planes_before_relaxing": "TmMg, TmMg at 2.6 Å", "on_the_relaxed_bare_face": "each element's outermost atom lies at a depth of 0.0 Å for Mg and 0.4 Å for Tm", "note": "The lattice lengths are the unstrained crystal's, and the bare levels the strained film's.", "bare_work_function_eV": 3.88}, "fit": "6 cells of TmMg(110) on 3 of Zn₂SnO₄(001), with [1-11] along [010], in 112.0 Å² and 312 atoms; the film is strained by −1.9% and −3.6% in the plane and +1.1% along its normal", "values": {"electron_barrier_eV": -0.1, "hole_barrier_eV": 2.91, "work_of_separation_J_per_m2": 3.51, "shortest_distance_across_A": 2.01, "interface_dipole_eV": -0.11}, "standard_errors": {"electron_barrier_eV": 0.2, "hole_barrier_eV": 0.2, "interface_dipole_eV": 0.2}, "definitions": {"electron_barrier_eV": "The substrate's conduction edge less the Fermi level.", "hole_barrier_eV": "The Fermi level less the substrate's valence edge.", "work_of_separation_J_per_m2": "The energy to part the interface into two relaxed slabs, with the film still strained.", "shortest_distance_across_A": "The shortest distance between an atom of the substrate and one of the film.", "interface_dipole_eV": "How far joining raises the film's levels against the substrate's, from where a common vacuum level puts them.", "standard_errors": "Rough allowances for tied endings, a field in a slab, charge in r²SCAN's bands or a semimetal's gap on the k-mesh. They aren't statistical, and leave out the method's own error."}, "search": ["the learned potential PET-MAD, with D3's dispersion, relaxed 32 placings of 2 pairs of endings, and has a work of separation of 3.06 J/m² for this one", "Zn₂SnO₄ ends, before relaxing and in one cell of its face, in Zn, Zn₂O₄ at 0.9 Å, Zn at 1.9 Å", "TmMg ends, before relaxing and in one cell of its face, in TmMg, TmMg at 2.6 Å", "Zn₂SnO₄'s indices are on its ordered cell's axes, and its (001) is the (100) face of its parent spinel", "the potential has no spin, and was given Y in place of Tm"], "other_endings": [], "bonding": "shortest distance across 2.01 Å (Tm–O, the film's atom first); contacts within 1.17 times their covalent radii and 0.7 Å of both atoms' shortest: Tm–O 13.4 per nm² at 2.01–2.25 Å, Mg–O 2.7 per nm² at 2.01–2.17 Å, Mg–Zn 6.3 per nm² at 2.52–2.99 Å, Tm–Zn 0.9 per nm² at 2.79 Å", "structure": {"cell_A": [[0.0, 6.236, 0.0], [-17.953, 0.0, 0.0], [0.0, 0.0, 51.2]], "symbols": "O O Sn Sn O O Zn O O Zn Zn O O Zn O O Sn Sn O O Zn O O Zn Zn O O Zn O O Sn Sn O O Zn O O Zn Zn O O Zn O O Sn Sn O O Zn O O Zn Zn O O Zn O O Sn Sn O O Zn O O Zn Zn O O Zn O O Sn Sn O O Zn O O Zn Zn O O Zn O O Sn Sn O O Zn O O Zn Zn O O Zn O O Sn Sn O O Zn O O Zn Zn O O Zn O O Sn Sn O O Zn O O Zn Zn O O Zn O O Sn Sn O O Zn O O Zn Zn O O Zn O O Sn Sn O O Zn O O Zn Zn O O Zn O O Sn Sn O O Zn O O Zn Zn O O Zn O O Sn Sn O O Zn O O Zn Zn O O Zn O O Sn Sn O O Zn O O Zn Zn O O Zn O O Sn Sn O O Zn O O Zn Zn O O Zn O O Sn Sn O O Zn O O Zn Zn O O Zn O O Sn Sn O O Zn O O Zn Zn O O Zn O O Sn Sn O O Zn O O Zn Zn O O Zn Tm Mg Tm Mg Tm Mg Tm Mg Tm Mg Tm Mg Tm Mg Tm Mg Tm Mg Tm Mg Tm Mg Tm Mg Tm Mg Tm Mg Tm Mg Tm Mg Tm Mg Tm Mg Tm Mg Tm Mg Tm Mg Tm Mg Tm Mg Tm Mg Tm Mg Tm Mg Tm Mg Tm Mg Tm Mg Tm Mg", "substrate_atoms": 252, "positions_from_the_learned_potential_A": [[-7.32, 4.68, 6.61], [-10.63, 4.68, 6.61], [-11.97, 6.23, 6.82], [-11.97, 3.12, 6.82], [-10.65, 1.56, 6.67], [-7.31, 1.56, 6.67], [-8.98, 4.67, 7.79], [-11.97, 0.1, 8.83], [-11.97, 3.01, 8.83], [-10.45, 1.56, 8.82], [-7.51, 1.56, 8.81], [-8.98, 3.03, 8.94], [-8.98, 0.08, 8.94], [-11.97, 4.68, 9.85], [-10.37, 1.56, 10.99], [-7.59, 1.56, 10.99], [-8.98, 3.12, 10.99], [-8.98, 6.24, 10.99], [-7.59, 4.68, 11.03], [-10.37, 4.68, 11.03], [-11.97, 1.56, 12.22], [-8.98, 3.22, 13.03], [-8.98, 6.13, 13.03], [-7.48, 4.68, 13.16], [-10.47, 4.68, 13.16], [-11.97, 6.13, 13.29], [-11.97, 3.22, 13.29], [-8.98, 1.56, 14.1], [-7.38, 4.68, 15.32], [-10.57, 4.68, 15.32], [-11.97, 0.0, 15.32], [-11.97, 3.12, 15.32], [-10.57, 1.56, 15.33], [-7.38, 1.56, 15.33], [-8.98, 4.68, 16.55], [-11.97, 0.11, 17.36], [-11.97, 3.01, 17.36], [-10.47, 1.56, 17.49], [-7.48, 1.56, 17.49], [-8.98, 3.01, 17.62], [-8.98, 0.11, 17.62], [-11.97, 4.68, 18.43], [-10.38, 1.56, 19.65], [-7.58, 1.56, 19.65], [-8.98, 3.12, 19.65], [-8.98, 0.0, 19.65], [-7.58, 4.68, 19.66], [-10.38, 4.68, 19.66], [-11.97, 1.56, 20.88], [-8.98, 3.22, 21.69], [-8.98, 6.13, 21.69], [-7.48, 4.68, 21.82], [-10.47, 4.68, 21.82], [-11.97, 6.13, 21.95], [-11.97, 3.22, 21.95], [-8.98, 1.56, 22.76], [-7.38, 4.68, 23.98], [-10.57, 4.68, 23.98], [-11.97, 0.0, 23.98], [-11.97, 3.12, 23.98], [-10.57, 1.56, 23.99], [-7.38, 1.56, 23.99], [-8.98, 4.68, 25.21], [-11.96, 0.11, 26.04], [-11.98, 2.99, 26.04], [-10.46, 1.57, 26.16], [-7.51, 1.59, 26.08], [-8.97, 3.02, 26.36], [-8.95, 0.09, 26.27], [-11.95, 4.67, 27.03], [-10.32, 1.47, 28.34], [-7.57, 1.51, 28.28], [-8.92, 3.08, 28.42], [-8.88, 6.15, 28.27], [-7.45, 4.62, 28.37], [-10.35, 4.64, 28.35], [-11.98, 1.34, 29.43], [-9.15, 3.15, 30.47], [-8.93, 6.08, 30.33], [-7.52, 5.51, 31.65], [-10.4, 4.72, 30.46], [-12.02, 5.9, 30.72], [-10.83, 4.14, 32.67], [-9.31, 1.41, 31.45], [-1.34, 4.68, 6.61], [-4.65, 4.68, 6.61], [-5.99, 6.23, 6.82], [-5.99, 3.12, 6.82], [-4.67, 1.56, 6.67], [-1.32, 1.56, 6.67], [-2.99, 4.67, 7.79], [-5.99, 0.1, 8.83], [-5.99, 3.01, 8.83], [-4.46, 1.56, 8.82], [-1.53, 1.56, 8.81], [-3.0, 3.03, 8.94], [-3.0, 0.08, 8.94], [-5.98, 4.68, 9.85], [-4.38, 1.56, 10.99], [-1.6, 1.56, 10.99], [-2.99, 3.12, 10.99], [-2.99, 6.24, 10.99], [-1.6, 4.68, 11.03], [-4.38, 4.68, 11.03], [-5.98, 1.56, 12.22], [-2.99, 3.22, 13.03], [-2.99, 6.13, 13.03], [-1.5, 4.68, 13.16], [-4.49, 4.68, 13.16], [-5.98, 6.13, 13.29], [-5.98, 3.22, 13.29], [-2.99, 1.56, 14.1], [-1.4, 4.68, 15.32], [-4.59, 4.68, 15.32], [-5.98, 0.0, 15.32], [-5.98, 3.12, 15.32], [-4.59, 1.56, 15.33], [-1.4, 1.56, 15.33], [-2.99, 4.68, 16.55], [-5.98, 0.11, 17.36], [-5.98, 3.01, 17.36], [-4.49, 1.56, 17.49], [-1.5, 1.56, 17.49], [-2.99, 3.01, 17.62], [-2.99, 0.11, 17.62], [-5.98, 4.68, 18.43], [-4.39, 1.56, 19.65], [-1.59, 1.56, 19.65], [-2.99, 3.12, 19.65], [-2.99, 0.0, 19.65], [-1.59, 4.68, 19.66], [-4.39, 4.68, 19.66], [-5.98, 1.56, 20.88], [-2.99, 3.22, 21.69], [-2.99, 6.13, 21.69], [-1.5, 4.68, 21.82], [-4.49, 4.68, 21.82], [-5.98, 6.13, 21.95], [-5.98, 3.22, 21.95], [-2.99, 1.56, 22.76], [-1.4, 4.68, 23.98], [-4.59, 4.68, 23.98], [-5.98, 0.0, 23.98], [-5.98, 3.12, 23.98], [-4.59, 1.56, 23.99], [-1.4, 1.56, 23.99], [-2.99, 4.68, 25.21], [-5.98, 0.16, 26.03], [-5.98, 3.0, 26.02], [-4.44, 1.59, 26.11], [-1.51, 1.59, 26.14], [-2.97, 3.08, 26.32], [-2.98, 0.11, 26.31], [-6.02, 4.69, 26.92], [-4.35, 1.65, 28.27], [-1.61, 1.65, 28.32], [-2.96, 3.24, 28.35], [-2.96, 0.08, 28.34], [-1.54, 4.77, 28.36], [-4.43, 4.77, 28.28], [-5.95, 1.42, 29.32], [-3.22, 3.55, 30.37], [-2.93, 0.34, 30.37], [-0.11, 4.89, 29.95], [-5.62, 4.47, 29.83], [-5.85, 6.21, 30.73], [-6.06, 2.84, 30.67], [-2.31, 2.01, 31.29], [-13.31, 4.68, 6.61], [-16.62, 4.68, 6.61], [-0.0, 6.23, 6.82], [-0.0, 3.12, 6.82], [-16.64, 1.56, 6.67], [-13.29, 1.56, 6.67], [-14.96, 4.67, 7.79], [-0.0, 0.1, 8.83], [-0.0, 3.01, 8.83], [-16.43, 1.56, 8.82], [-13.5, 1.56, 8.81], [-14.97, 3.03, 8.94], [-14.96, 0.08, 8.94], [-0.0, 4.68, 9.85], [-16.35, 1.56, 10.99], [-13.57, 1.56, 10.99], [-14.96, 3.12, 10.99], [-14.96, 6.24, 10.99], [-13.57, 4.68, 11.03], [-16.35, 4.68, 11.03], [-17.95, 1.56, 12.22], [-14.96, 3.22, 13.03], [-14.96, 6.13, 13.03], [-13.46, 4.68, 13.16], [-16.46, 4.68, 13.16], [-17.95, 6.13, 13.29], [-17.95, 3.22, 13.29], [-14.96, 1.56, 14.1], [-13.37, 4.68, 15.32], [-16.55, 4.68, 15.32], [-17.95, 0.0, 15.32], [-17.95, 3.12, 15.32], [-16.55, 1.56, 15.33], [-13.37, 1.56, 15.33], [-14.96, 4.68, 16.55], [-17.95, 0.11, 17.36], [-17.95, 3.01, 17.36], [-16.46, 1.56, 17.49], [-13.46, 1.56, 17.49], [-14.96, 3.01, 17.62], [-14.96, 0.11, 17.62], [-17.95, 4.68, 18.43], [-16.36, 1.56, 19.65], [-13.56, 1.56, 19.65], [-14.96, 3.12, 19.65], [-14.96, 0.0, 19.65], [-13.56, 4.68, 19.66], [-16.36, 4.68, 19.66], [-17.95, 1.56, 20.88], [-14.96, 3.22, 21.69], [-14.96, 6.13, 21.69], [-13.46, 4.68, 21.82], [-16.46, 4.68, 21.82], [-17.95, 6.13, 21.95], [-17.95, 3.22, 21.95], [-14.96, 1.56, 22.76], [-13.37, 4.68, 23.98], [-16.55, 4.68, 23.98], [-17.95, 0.0, 23.98], [-17.95, 3.12, 23.98], [-16.55, 1.56, 23.99], [-13.37, 1.56, 23.99], [-14.96, 4.68, 25.21], [-0.0, 0.13, 26.02], [-17.95, 2.99, 26.03], [-16.45, 1.54, 26.11], [-13.49, 1.54, 26.15], [-14.99, 3.0, 26.29], [-14.98, 0.07, 26.32], [-0.01, 4.68, 26.95], [-16.4, 1.54, 28.35], [-13.63, 1.53, 28.33], [-15.07, 3.12, 28.31], [-15.02, 6.19, 28.35], [-13.58, 4.64, 28.33], [-16.47, 4.66, 28.36], [-0.01, 1.28, 29.57], [-14.92, 3.32, 30.36], [-14.92, 0.02, 30.37], [-12.96, 4.16, 30.2], [-15.74, 4.89, 31.45], [-16.48, 1.54, 32.69], [-0.4, 2.93, 30.63], [-11.65, 2.5, 31.53], [-5.81, 1.53, 44.41], [-5.81, 4.65, 44.59], [-4.31, 3.6, 41.86], [-7.3, 2.57, 41.74], [-5.8, 1.53, 39.08], [-5.8, 4.64, 39.08], [-4.23, 3.61, 36.42], [-7.16, 2.46, 35.97], [-5.66, 1.59, 32.25], [-5.77, 4.67, 33.85], [-8.8, 3.61, 44.41], [-8.8, 0.49, 44.59], [-7.31, 5.68, 41.86], [-10.3, 4.64, 41.74], [-8.8, 3.61, 39.08], [-8.8, 0.49, 39.08], [-7.31, 5.58, 36.54], [-10.33, 4.69, 36.15], [-8.92, 3.53, 33.33], [-8.46, 0.49, 33.9], [-14.79, 1.53, 44.41], [-14.79, 4.65, 44.59], [-13.29, 3.6, 41.86], [-16.28, 2.57, 41.74], [-14.78, 1.53, 39.08], [-14.78, 4.64, 39.08], [-13.32, 3.76, 36.58], [-16.14, 2.49, 35.99], [-14.62, 1.65, 31.69], [-14.73, 4.66, 33.94], [-11.79, 5.68, 44.41], [-11.79, 2.57, 44.59], [-10.3, 1.53, 41.86], [-13.29, 0.49, 41.74], [-11.79, 5.68, 39.08], [-11.79, 2.57, 39.08], [-10.28, 1.57, 36.41], [-13.4, 0.62, 35.91], [-11.71, 6.05, 32.93], [-12.04, 2.94, 33.98], [-17.78, 3.61, 44.41], [-17.78, 0.49, 44.59], [-16.28, 5.68, 41.86], [-1.32, 4.64, 41.74], [-17.77, 3.61, 39.08], [-17.77, 0.49, 39.08], [-16.43, 5.57, 36.48], [-1.42, 4.68, 35.3], [-17.77, 3.14, 32.67], [-17.53, 0.06, 33.34], [-2.82, 5.68, 44.41], [-2.82, 2.57, 44.59], [-1.32, 1.53, 41.86], [-4.31, 0.49, 41.74], [-2.81, 5.68, 39.08], [-2.81, 2.57, 39.08], [-1.27, 1.53, 36.43], [-4.36, 0.49, 35.83], [-2.89, 5.07, 31.81], [-2.88, 2.25, 33.85]], "relaxed_positions_A": [[-7.32, 4.68, 6.61], [-10.63, 4.68, 6.61], [-11.97, 6.23, 6.82], [-11.97, 3.12, 6.82], [-10.65, 1.56, 6.67], [-7.31, 1.56, 6.67], [-8.98, 4.67, 7.79], [-11.97, 0.1, 8.83], [-11.97, 3.01, 8.83], [-10.45, 1.56, 8.82], [-7.51, 1.56, 8.81], [-8.98, 3.03, 8.94], [-8.98, 0.08, 8.94], [-11.97, 4.68, 9.85], [-10.37, 1.56, 10.99], [-7.59, 1.56, 10.99], [-8.98, 3.12, 10.99], [-8.98, 6.24, 10.99], [-7.59, 4.68, 11.03], [-10.37, 4.68, 11.03], [-11.97, 1.56, 12.22], [-8.98, 3.22, 13.03], [-8.98, 6.13, 13.03], [-7.48, 4.68, 13.16], [-10.47, 4.68, 13.16], [-11.97, 6.13, 13.29], [-11.97, 3.22, 13.29], [-8.98, 1.56, 14.1], [-7.38, 4.68, 15.32], [-10.57, 4.68, 15.32], [-11.97, 0.0, 15.32], [-11.97, 3.12, 15.32], [-10.57, 1.56, 15.33], [-7.38, 1.56, 15.33], [-8.98, 4.68, 16.55], [-11.97, 0.11, 17.36], [-11.97, 3.01, 17.36], [-10.47, 1.56, 17.49], [-7.48, 1.56, 17.49], [-8.98, 3.01, 17.62], [-8.98, 0.11, 17.62], [-11.97, 4.68, 18.43], [-10.38, 1.56, 19.65], [-7.58, 1.56, 19.65], [-8.98, 3.12, 19.65], [-8.98, 0.0, 19.65], [-7.58, 4.68, 19.66], [-10.38, 4.68, 19.66], [-11.97, 1.56, 20.88], [-8.98, 3.22, 21.69], [-8.98, 6.13, 21.69], [-7.48, 4.68, 21.82], [-10.47, 4.68, 21.82], [-11.97, 6.13, 21.95], [-11.97, 3.22, 21.95], [-8.98, 1.56, 22.76], [-7.38, 4.68, 23.98], [-10.57, 4.68, 23.98], [-11.97, 0.0, 23.98], [-11.97, 3.12, 23.98], [-10.57, 1.56, 23.99], [-7.38, 1.56, 23.99], [-8.98, 4.68, 25.21], [-11.97, 0.11, 26.02], [-11.97, 3.0, 26.02], [-10.45, 1.54, 26.15], [-7.47, 1.54, 26.11], [-8.96, 2.99, 26.26], [-8.95, 0.1, 26.26], [-11.95, 4.67, 27.04], [-10.32, 1.5, 28.28], [-7.54, 1.52, 28.31], [-8.91, 3.1, 28.29], [-8.89, 6.18, 28.29], [-7.53, 4.64, 28.28], [-10.35, 4.65, 28.28], [-11.95, 1.43, 29.44], [-9.1, 3.15, 30.32], [-9.08, 6.13, 30.34], [-7.74, 5.7, 31.76], [-10.47, 4.65, 30.38], [-12.05, 5.93, 30.61], [-11.13, 4.23, 32.82], [-9.6, 1.5, 31.44], [-1.34, 4.68, 6.61], [-4.65, 4.68, 6.61], [-5.99, 6.23, 6.82], [-5.99, 3.12, 6.82], [-4.67, 1.56, 6.67], [-1.32, 1.56, 6.67], [-2.99, 4.67, 7.79], [-5.99, 0.1, 8.83], [-5.99, 3.01, 8.83], [-4.46, 1.56, 8.82], [-1.53, 1.56, 8.81], [-3.0, 3.03, 8.94], [-3.0, 0.08, 8.94], [-5.98, 4.68, 9.85], [-4.38, 1.56, 10.99], [-1.6, 1.56, 10.99], [-2.99, 3.12, 10.99], [-2.99, 6.24, 10.99], [-1.6, 4.68, 11.03], [-4.38, 4.68, 11.03], [-5.98, 1.56, 12.22], [-2.99, 3.22, 13.03], [-2.99, 6.13, 13.03], [-1.5, 4.68, 13.16], [-4.49, 4.68, 13.16], [-5.98, 6.13, 13.29], [-5.98, 3.22, 13.29], [-2.99, 1.56, 14.1], [-1.4, 4.68, 15.32], [-4.59, 4.68, 15.32], [-5.98, 0.0, 15.32], [-5.98, 3.12, 15.32], [-4.59, 1.56, 15.33], [-1.4, 1.56, 15.33], [-2.99, 4.68, 16.55], [-5.98, 0.11, 17.36], [-5.98, 3.01, 17.36], [-4.49, 1.56, 17.49], [-1.5, 1.56, 17.49], [-2.99, 3.01, 17.62], [-2.99, 0.11, 17.62], [-5.98, 4.68, 18.43], [-4.39, 1.56, 19.65], [-1.59, 1.56, 19.65], [-2.99, 3.12, 19.65], [-2.99, 0.0, 19.65], [-1.59, 4.68, 19.66], [-4.39, 4.68, 19.66], [-5.98, 1.56, 20.88], [-2.99, 3.22, 21.69], [-2.99, 6.13, 21.69], [-1.5, 4.68, 21.82], [-4.49, 4.68, 21.82], [-5.98, 6.13, 21.95], [-5.98, 3.22, 21.95], [-2.99, 1.56, 22.76], [-1.4, 4.68, 23.98], [-4.59, 4.68, 23.98], [-5.98, 0.0, 23.98], [-5.98, 3.12, 23.98], [-4.59, 1.56, 23.99], [-1.4, 1.56, 23.99], [-2.99, 4.68, 25.21], [-5.96, 0.1, 26.02], [-5.96, 2.99, 26.02], [-4.45, 1.55, 26.16], [-1.51, 1.55, 26.14], [-2.96, 3.04, 26.32], [-2.97, 0.07, 26.32], [-5.95, 4.66, 27.07], [-4.33, 1.54, 28.27], [-1.55, 1.53, 28.29], [-2.87, 3.11, 28.37], [-2.93, -0.02, 28.37], [-1.49, 4.7, 28.33], [-4.37, 4.65, 28.43], [-5.91, 1.41, 29.39], [-2.98, 3.13, 30.36], [-3.12, -0.05, 30.39], [-0.06, 5.03, 29.85], [-7.63, 3.25, 31.67], [-5.98, 6.25, 30.91], [-5.89, 2.78, 30.82], [-2.63, 1.49, 31.47], [-13.31, 4.68, 6.61], [-16.62, 4.68, 6.61], [-0.0, 6.23, 6.82], [-0.0, 3.12, 6.82], [-16.64, 1.56, 6.67], [-13.29, 1.56, 6.67], [-14.96, 4.67, 7.79], [-0.0, 0.1, 8.83], [-0.0, 3.01, 8.83], [-16.43, 1.56, 8.82], [-13.5, 1.56, 8.81], [-14.97, 3.03, 8.94], [-14.96, 0.08, 8.94], [-0.0, 4.68, 9.85], [-16.35, 1.56, 10.99], [-13.57, 1.56, 10.99], [-14.96, 3.12, 10.99], [-14.96, 6.24, 10.99], [-13.57, 4.68, 11.03], [-16.35, 4.68, 11.03], [-17.95, 1.56, 12.22], [-14.96, 3.22, 13.03], [-14.96, 6.13, 13.03], [-13.46, 4.68, 13.16], [-16.46, 4.68, 13.16], [-17.95, 6.13, 13.29], [-17.95, 3.22, 13.29], [-14.96, 1.56, 14.1], [-13.37, 4.68, 15.32], [-16.55, 4.68, 15.32], [-17.95, 0.0, 15.32], [-17.95, 3.12, 15.32], [-16.55, 1.56, 15.33], [-13.37, 1.56, 15.33], [-14.96, 4.68, 16.55], [-17.95, 0.11, 17.36], [-17.95, 3.01, 17.36], [-16.46, 1.56, 17.49], [-13.46, 1.56, 17.49], [-14.96, 3.01, 17.62], [-14.96, 0.11, 17.62], [-17.95, 4.68, 18.43], [-16.36, 1.56, 19.65], [-13.56, 1.56, 19.65], [-14.96, 3.12, 19.65], [-14.96, 0.0, 19.65], [-13.56, 4.68, 19.66], [-16.36, 4.68, 19.66], [-17.95, 1.56, 20.88], [-14.96, 3.22, 21.69], [-14.96, 6.13, 21.69], [-13.46, 4.68, 21.82], [-16.46, 4.68, 21.82], [-17.95, 6.13, 21.95], [-17.95, 3.22, 21.95], [-14.96, 1.56, 22.76], [-13.37, 4.68, 23.98], [-16.55, 4.68, 23.98], [-17.95, 0.0, 23.98], [-17.95, 3.12, 23.98], [-16.55, 1.56, 23.99], [-13.37, 1.56, 23.99], [-14.96, 4.68, 25.21], [0.01, 0.13, 26.0], [-17.95, 3.0, 26.01], [-16.44, 1.55, 26.12], [-13.47, 1.57, 26.16], [-14.98, 3.03, 26.28], [-14.95, 0.11, 26.31], [0.0, 4.68, 26.95], [-16.38, 1.6, 28.29], [-13.6, 1.62, 28.32], [-15.08, 3.19, 28.3], [-14.99, 6.28, 28.36], [-13.59, 4.7, 28.29], [-16.43, 4.76, 28.31], [0.0, 1.35, 29.6], [-14.88, 3.48, 30.34], [-15.0, 0.27, 30.39], [-12.93, 4.17, 30.12], [-15.74, 5.04, 31.45], [-16.67, 1.93, 32.99], [0.09, 3.12, 30.47], [-11.84, 2.6, 31.63], [-6.16, 1.61, 44.42], [-6.16, 4.73, 44.6], [-4.66, 3.69, 41.86], [-7.65, 2.65, 41.75], [-6.15, 1.61, 39.08], [-6.15, 4.73, 39.08], [-4.54, 3.72, 36.5], [-7.48, 2.61, 36.18], [-5.67, 1.43, 32.45], [-6.13, 4.53, 33.91], [-9.15, 3.69, 44.42], [-9.15, 0.57, 44.6], [-7.66, 5.76, 41.86], [-10.65, 4.73, 41.75], [-9.15, 3.69, 39.08], [-9.15, 0.57, 39.08], [-7.67, 5.73, 36.55], [-10.81, 4.83, 36.39], [-9.32, 3.92, 33.79], [-8.66, 0.86, 33.92], [-15.14, 1.61, 44.42], [-15.14, 4.73, 44.6], [-13.64, 3.69, 41.86], [-16.63, 2.65, 41.75], [-15.13, 1.61, 39.08], [-15.13, 4.73, 39.08], [-13.76, 3.67, 36.66], [-16.15, 2.23, 35.02], [-14.92, 1.88, 31.72], [-14.94, 4.97, 33.96], [-12.14, 5.77, 44.42], [-12.14, 2.65, 44.6], [-10.65, 1.61, 41.86], [-13.64, 0.57, 41.75], [-12.14, 5.77, 39.08], [-12.14, 2.65, 39.08], [-10.57, 1.7, 36.48], [-13.6, 0.52, 36.09], [-11.98, 6.15, 32.71], [-12.46, 3.03, 34.04], [-18.13, 3.69, 44.42], [-18.13, 0.57, 44.6], [-16.63, 5.76, 41.86], [-1.67, 4.73, 41.75], [-18.12, 3.69, 39.08], [-18.12, 0.57, 39.08], [-16.81, 5.42, 36.47], [-1.86, 5.02, 35.32], [-18.13, 3.34, 32.45], [-17.73, 0.26, 33.38], [-3.17, 5.77, 44.42], [-3.17, 2.65, 44.6], [-1.67, 1.61, 41.86], [-4.66, 0.57, 41.75], [-3.16, 5.77, 39.08], [-3.16, 2.65, 39.08], [-1.36, 1.86, 36.41], [-4.58, 0.65, 36.0], [-4.57, 4.56, 30.67], [-3.12, 2.6, 33.88]], "largest_force_eV_per_A": 0.035}, "notes_on_the_results": {"warnings": ["The Fermi level has reached r²SCAN's own conduction band, whose carriers hold it back, so the barriers are less sure. The edges are read just behind the relaxed atoms.", "A negative barrier's size isn't reliable, since the edges were corrected after the charge had settled, and the k-mesh misses the band's extremum. It means that there is little or no barrier, and that the other is about the gap.", "The joined cell has rearranged, moving an atom of Zn in Zn₂SnO₄ by 3.6 Å and an atom of Tm in TmMg by 3.6 Å, and another search could end elsewhere.", "The crystals have begun to react or mix, and the values include that. These atoms have lost at least half of their shortest bonds to their own crystal, and are bonded to the other: 3 Zn of Zn₂SnO₄ (from O to Mg), 3 O of Zn₂SnO₄ (from Zn to Tm), 1 Zn of Zn₂SnO₄ (from O to Tm), 1 O of Zn₂SnO₄ (from Zn to Mg) and 1 Tm of TmMg (from Mg to O).", "In the joined cell, through much of the slab of TmMg, some distances between neighbours have changed by about 0.6 Å beyond any strain, so it may no longer have the structure that is named."]}, "run_times": ["structure search with the learned potential PET-MAD and D3 (312 atoms): 1,521 s on 16 vCPUs (AMD EPYC).", "r²SCAN+rVV10 potentials and edges of a bulk crystal in our DFT code (14 atoms): 10 s on 16 vCPUs (AMD EPYC).", "HSE06 band edges of a bulk crystal in our DFT code (14 atoms): 15 s on 16 vCPUs (AMD EPYC).", "r²SCAN+rVV10 relaxation of a slab in our DFT code, 2 runs (312 atoms): 1,097 to 4,119 s each on 60 vCPUs (AMD EPYC).", "r²SCAN+rVV10 single point of a slab in our DFT code, 2 runs (252 to 312 atoms): 256 to 426 s each on 60 vCPUs (AMD EPYC, Intel Xeon).", "r²SCAN+rVV10 relaxation of a slab in our DFT code, 2 runs (60 to 252 atoms): 62 to 1,650 s each on 16 vCPUs (AMD EPYC, Intel Xeon).", "r²SCAN+rVV10 single point of a slab in our DFT code (60 atoms): 21 s on 16 vCPUs (AMD EPYC)."]}